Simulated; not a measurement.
{"material": "Pnma MoGe₂(001) on P-4m2 AlInP₂(100) [zincblende (110)]", "family": "metals on semiconductors and insulators", "design": {"substrate": "AlInP2", "film": "MoGe2", "fit": 1}, "method": "One abrupt interface between two stoichiometric slabs in vacuum, at 0 K, with the film strained to the substrate. Indices are on the axes of each space group's standard setting. Each crystal was relaxed beforehand in r²SCAN+rVV10 in VASP. The learned potential PET-MAD ranked its faces and endings, and with D3 chose the arrangement, and but for magnetic metals and some other magnets set the film's thinning and inner displacements and each slab's far face, which DFT holds as they are. r²SCAN+rVV10 in our DFT code (PAW, 480 eV, dipole correction) relaxed up to 6 Å on each side of the interface, and the same atoms of each slab alone, for up to three pairs of endings. The values are those of the pair with the highest work of separation less the cost of its two cuts, which is the potential's less what the bare slabs gain in DFT. Band edges are those of the unstrained bulk crystals in HSE06, plus any spin–orbit shift from r²SCAN in VASP, lined up by the atoms' potentials in each slab's middle, and followed to the interface along any field there.", "check_against_measurements": {"summary": "The barriers were compared with published measurements on 249 pairs, whatever face was measured and with a pair's two barriers related by its measured gap, and were 0.45 eV off for electrons and 0.53 for holes (root mean square), with the largest misses on wide gaps. Their differences between two substrates under one metal beat predicting none, though for electrons only narrowly without the gaps of over 5 eV, but those between two metals on one substrate didn't: they were 0.44 eV off against 0.38, though 70% of those measured at 0.2 eV or more had the right sign. The works were compared with those of 62 pairs, mostly from liquid drops on ceramics or glass and then raised by 28% (the median by which the solid metals' calculated surface energies exceed their liquids' measured surface tensions), and were 0.76 J/m² too high on average, most of all on nitrides, SiC and diamond, and their differences were worse than predicting none (1.04 against 0.54 J/m²). The dipole is unchecked. Where two metals' barriers were calculated to differ by 0.65 eV or more, the measured difference was typically a third of that, so a ranking of metals is the calculation's, and may not hold in real contacts. The 25 electron barriers that were calculated at 0.6 eV or less, with 1.5 eV or more for holes, were 0.5 eV too low on average. About a fifth of the library was added after this comparison: most of its magnets, ordered alloys and semimetals, every crystal of over 24 atoms, and those with Pr, Nd or a noble gas. Eleven electron barriers with those metals, seven of them Cr's, were then 0.77 eV off, or 0.43 without Cr on BN, which was 2.2 eV too low. Three more were stopped unfinished.", "properties": {"electron barrier": {"bar": "missed, with an error in a change of substrate of 0.63 eV, against a bar of 0.40 and 1.31 for predicting no change", "least_change_taken_as_resolved": "0.65 eV"}, "hole barrier": {"bar": "missed, with an error in a change of substrate of 0.80 eV, against a bar of 0.40 and 1.71 for predicting no change", "least_change_taken_as_resolved": "0.8 eV"}}, "failed": {"a barrier's change between two metals on one substrate": "an error of 0.44 eV, against a bar of 0.40 and 0.38 for predicting no change", "work of separation": "an error in a change of 1.04 J/m², against a bar of 0.45 and 0.54 for predicting no change"}}, "known_limit": "Against measurements of liquid metals on crystals with a gap, this method's works of separation did worse than predicting no change. They are those of ideal, clean faces, and can be many times the measured ones, above all on diamond, SiC and nitrides.", "warnings": ["Under this face, AlInP₂'s ordered cell has planes with unlike shares of In and Al, where a random alloy's are alike. So its bare levels and the values belong to this ordering and ending, and needn't be the alloy's.", "AlInP₂ is a small ordered cell, which stands for a crystal whose mixed atoms are usually disordered. Its gap and band edges may differ from a random one's by a few tenths of an eV.", "Nothing tests how far the two crystals would react in time, or whether this interface could be grown. Other faces, endings or oxygen contents can give very different values."], "caution": "Some of these results are doubtful; see the notes after them.", "substrate": {"formula": "AlInP2", "space_group": "P-4m2", "lattice_lengths_A": [4.0, 4.0, 5.688], "face": "(100)", "cells_in_the_ending": 1, "outer_planes_before_relaxing": "AlP, InP at 2.0 Å", "on_the_relaxed_bare_face": "each element's outermost atom lies at a depth of 0.0 Å for P, 0.7 Å for Al and 2.1 Å for In", "hse06_gap_eV": 2.19, "r2scan_rvv10_gap_without_spin_orbit_coupling_eV": 1.84, "spin_orbit_coupling_included": true, "bare_ionisation_energy_eV": 5.94, "bare_electron_affinity_eV": 3.76}, "film": {"formula": "MoGe2", "space_group": "Pnma", "lattice_lengths_A": [6.334, 3.451, 8.56], "face": "(001)", "cells_in_the_ending": 1, "outer_planes_before_relaxing": "Ge, Mo at 0.3 Å, Mo at 1.7 Å, Ge at 2.0 Å", "on_the_relaxed_bare_face": "each element's outermost atom lies at a depth of 0.0 Å for Ge and 0.2 Å for Mo", "note": "The lattice lengths are the unstrained crystal's, and the bare levels the strained film's.", "bare_work_function_eV": 4.28}, "fit": "5 cells of MoGe₂(001) on 5 of AlInP₂(100), with [120] along [02-1], in 113.7 Å² and 190 atoms; the film is strained by +4.9% and −0.8% in the plane and −0.6% along its normal", "values": {"electron_barrier_eV": 1.13, "hole_barrier_eV": 1.05, "work_of_separation_J_per_m2": 1.86, "shortest_distance_across_A": 2.29, "interface_dipole_eV": -0.61}, "standard_errors": {"work_of_separation_J_per_m2": 0.01, "electron_barrier_eV": 0.08, "hole_barrier_eV": 0.08, "interface_dipole_eV": 0.16, "shortest_distance_across_A": 0.01}, "definitions": {"electron_barrier_eV": "The substrate's conduction edge less the Fermi level.", "hole_barrier_eV": "The Fermi level less the substrate's valence edge.", "work_of_separation_J_per_m2": "The energy to part the interface into two relaxed slabs, with the film still strained.", "shortest_distance_across_A": "The shortest distance between an atom of the substrate and one of the film.", "interface_dipole_eV": "How far joining raises the film's levels against the substrate's, from where a common vacuum level puts them.", "standard_errors": "Rough allowances for tied endings, a field in a slab, charge in r²SCAN's bands or a semimetal's gap on the k-mesh. They aren't statistical, and leave out the method's own error."}, "search": ["the learned potential PET-MAD, with D3's dispersion, relaxed 64 placings of 4 pairs of endings, and has a work of separation of 1.81 J/m² for this one", "AlInP₂ ends, before relaxing and in one cell of its face, in AlP, InP at 2.0 Å", "MoGe₂ ends, before relaxing and in one cell of its face, in Ge, Mo at 0.3 Å, Mo at 1.7 Å, Ge at 2.0 Å", "AlInP₂'s indices are on its ordered cell's axes, and its (100) is the (110) face of its parent zincblende"], "other_endings": ["in the same DFT with AlInP₂ ending in InP, AlP at 2.0 Å, which ranks 0.03 J/m² behind: electron barrier 0.97 eV, hole barrier 1.21 eV, dipole −0.28 eV and work of separation 1.83 J/m², with a bare ionisation energy of 5.78 eV for AlInP₂ and Ge–P nearest across (its joined cell's furthest atom, of P, moved 1.45 Å; less sure, for a rearranged joined cell and the start of a reaction or of mixing)", "in the same DFT with MoGe₂ ending in Ge, Ge at 0.7 Å, Ge at 1.5 Å, Mo at 1.8 Å, which ranks 0.65 J/m² behind: electron barrier 1.05 eV, hole barrier 1.13 eV, dipole +0.28 eV and work of separation 1.21 J/m², with a bare work function of 5.09 eV for MoGe₂ and Ge–P nearest across (its joined cell's furthest atom, of Ge, moved 0.85 Å; less sure, for a rearranged bare slab)", "another pair of endings ties with the first, in this ranking or in the potential's alone, so its values could have come first"], "bonding": "shortest distance across 2.29 Å (Ge–P, the film's atom first); contacts within 1.17 times their covalent radii and 0.7 Å of both atoms' shortest: Ge–P 2.6 per nm² at 2.29–2.54 Å, Mo–P 6.2 per nm² at 2.37–2.70 Å, Mo–Al 7.0 per nm² at 2.54–2.98 Å, Ge–Al 1.8 per nm² at 2.69–2.73 Å", "structure": {"cell_A": [[-7.999, 5.688, 0.0], [-4.0, -11.376, 0.0], [0.0, 0.0, 44.8]], "symbols": "In P Al P In P Al P In P Al P In P Al P In P Al P In P Al P In P Al P In P Al P In P Al P In P Al P In P Al P In P Al P In P Al P In P Al P In P Al P In P Al P In P Al P In P Al P In P Al P In P Al P In P Al P In P Al P In P Al P In P Al P In P Al P Ge Ge Ge Mo Mo Ge Ge Ge Ge Mo Mo Ge Ge Ge Ge Mo Mo Ge Ge Ge Ge Mo Mo Ge Ge Ge Ge Mo Mo Ge Ge Ge Ge Mo Mo Ge Ge Ge Ge Mo Mo Ge Ge Ge Ge Mo Mo Ge Ge Ge Ge Mo Mo Ge Ge Ge Ge Mo Mo Ge Ge Ge Ge Mo Mo Ge Ge Ge Ge Mo Mo Ge Ge Ge Ge Mo Mo Ge Ge Ge Ge Mo Mo Ge Ge Ge Ge Mo Mo Ge", "substrate_atoms": 100, "positions_from_the_learned_potential_A": [[-8.01, -6.11, 7.13], [-6.0, -1.75, 6.55], [-6.0, -2.87, 8.64], [-8.0, -4.16, 8.69], [-8.0, -5.71, 10.73], [-6.0, -1.58, 10.68], [-6.0, -2.84, 12.7], [-8.0, -4.14, 12.7], [-8.0, -5.69, 14.7], [-6.0, -1.55, 14.7], [-6.0, -2.84, 16.7], [-8.0, -4.14, 16.7], [-8.0, -5.69, 18.7], [-6.0, -1.55, 18.7], [-5.96, -2.8, 20.67], [-7.98, -4.03, 20.61], [-7.96, -5.67, 22.46], [-6.11, -1.35, 22.54], [-6.26, -2.95, 24.21], [-7.94, -4.76, 24.84], [-8.01, -0.42, 7.13], [-6.0, 3.94, 6.55], [-6.0, 2.82, 8.64], [-8.0, 1.53, 8.69], [-8.0, -0.02, 10.73], [-6.0, 4.11, 10.68], [-6.0, 2.84, 12.7], [-8.0, 1.55, 12.7], [-8.0, -0.0, 14.7], [-6.0, 4.14, 14.7], [-6.0, 2.84, 16.7], [-8.0, 1.55, 16.7], [-8.0, -0.0, 18.7], [-6.0, 4.14, 18.7], [-5.98, 2.87, 20.77], [-8.04, 1.61, 20.73], [-8.16, 0.13, 22.8], [-5.9, 4.11, 22.84], [-8.89, -7.54, 25.14], [-8.44, 1.89, 24.8], [-4.01, -6.11, 7.13], [-2.0, -1.75, 6.55], [-2.0, -2.87, 8.64], [-4.0, -4.16, 8.69], [-4.0, -5.71, 10.73], [-2.0, -1.58, 10.68], [-2.0, -2.84, 12.7], [-4.0, -4.14, 12.7], [-4.0, -5.69, 14.7], [-2.0, -1.55, 14.7], [-2.0, -2.84, 16.7], [-4.0, -4.14, 16.7], [-4.0, -5.69, 18.7], [-2.0, -1.55, 18.7], [-2.07, -2.85, 20.67], [-4.01, -4.2, 20.72], [-3.94, -5.94, 22.64], [-2.16, -1.47, 22.58], [-2.58, -2.5, 24.66], [-4.22, -4.09, 24.28], [-4.01, -0.42, 7.13], [-6.0, -7.44, 6.55], [-6.0, -8.56, 8.64], [-4.0, 1.53, 8.69], [-4.0, -0.02, 10.73], [-6.0, -7.27, 10.68], [-6.0, -8.53, 12.7], [-4.0, 1.55, 12.7], [-4.0, -0.0, 14.7], [-6.0, -7.24, 14.7], [-6.0, -8.53, 16.7], [-4.0, 1.55, 16.7], [-4.0, -0.0, 18.7], [-6.0, -7.24, 18.7], [-5.99, -8.67, 20.58], [-4.04, 1.52, 20.74], [-4.08, 0.15, 22.91], [-6.03, -7.32, 22.46], [-6.33, -8.11, 24.61], [-3.91, 1.42, 25.17], [-8.01, 5.27, 7.13], [-10.0, -1.75, 6.55], [-10.0, -2.87, 8.64], [-4.0, -9.85, 8.69], [-8.0, 5.67, 10.73], [-10.0, -1.58, 10.68], [-10.0, -2.84, 12.7], [-4.0, -9.83, 12.7], [0.0, 0.0, 14.7], [-10.0, -1.55, 14.7], [-10.0, -2.84, 16.7], [-4.0, -9.83, 16.7], [0.0, 0.0, 18.7], [-10.0, -1.55, 18.7], [-10.0, -2.81, 20.75], [-3.95, -9.88, 20.71], [-8.01, 5.51, 22.67], [-9.91, -1.71, 22.92], [-9.9, -3.17, 25.07], [-4.07, -9.83, 24.49], [-6.24, 2.5, 38.25], [-4.99, -9.81, 37.52], [-7.59, -8.36, 36.42], [-5.05, 0.94, 36.25], [-5.8, -9.84, 35.0], [-6.57, 2.44, 34.63], [-4.26, 1.08, 33.83], [-6.94, -8.26, 33.17], [-4.61, -9.64, 32.4], [-5.4, 2.66, 32.05], [-6.22, -8.15, 30.72], [-3.8, 1.16, 30.36], [-6.1, 2.52, 29.56], [-5.08, -9.73, 28.95], [-7.39, -8.32, 28.11], [-4.88, 0.94, 27.65], [-5.77, -9.85, 26.5], [-6.67, 2.38, 26.41], [-11.04, -5.47, 38.25], [-5.79, -6.4, 37.52], [-8.39, -4.95, 36.42], [-9.85, -7.02, 36.25], [-6.6, -6.43, 35.0], [-11.37, -5.52, 34.63], [-9.06, -6.88, 33.83], [-7.74, -4.84, 33.17], [-5.41, -6.23, 32.4], [-10.2, -5.3, 32.05], [-7.03, -4.74, 30.73], [-8.63, -6.79, 30.37], [-10.96, -5.42, 29.59], [-5.9, -6.29, 28.94], [-8.29, -4.92, 28.17], [-9.81, -7.01, 27.73], [-6.78, -6.35, 26.49], [-11.52, -5.52, 26.33], [-5.44, -0.91, 38.25], [-8.19, 3.84, 37.52], [-2.79, -0.4, 36.42], [-4.25, -2.47, 36.25], [-1.0, -1.88, 35.0], [-5.77, -0.97, 34.63], [-3.46, -2.33, 33.83], [-2.14, -0.29, 33.17], [-7.8, 4.01, 32.4], [-4.6, -0.75, 32.05], [-1.39, -0.2, 30.73], [-2.99, -2.25, 30.36], [-5.31, -0.86, 29.56], [-8.25, 3.91, 28.94], [-2.53, -0.47, 28.0], [-4.21, -2.44, 27.78], [-0.89, -2.0, 26.52], [-5.9, -1.09, 26.28], [-4.64, -4.33, 38.25], [-7.39, 0.42, 37.52], [-1.99, -3.81, 36.42], [-3.45, -5.88, 36.25], [-8.2, 0.4, 35.0], [-4.97, -4.38, 34.63], [-2.66, -5.74, 33.83], [-1.34, -3.71, 33.17], [-7.0, 0.6, 32.4], [-3.8, -4.17, 32.05], [-8.57, 2.07, 30.71], [-2.2, -5.66, 30.36], [-4.57, -4.26, 29.62], [-7.43, 0.49, 28.92], [-1.77, -3.87, 28.07], [-3.47, -5.85, 27.88], [-8.02, 0.28, 26.5], [-5.09, -4.42, 26.38], [-3.84, -7.74, 38.25], [-6.59, -2.99, 37.52], [-9.19, -1.54, 36.42], [-10.65, -3.61, 36.25], [-7.4, -3.02, 35.0], [-4.17, -7.8, 34.63], [-9.86, -3.47, 33.83], [-8.54, -1.43, 33.17], [-6.2, -2.81, 32.4], [-3.0, -7.58, 32.05], [-7.78, -1.32, 30.73], [-9.42, -3.35, 30.37], [-3.79, -7.68, 29.63], [-6.67, -2.9, 28.95], [-9.05, -1.51, 28.05], [-10.65, -3.53, 27.82], [-7.47, -3.05, 26.55], [-4.42, -7.68, 26.48]], "relaxed_positions_A": [[-8.01, -6.11, 7.13], [-6.0, -1.75, 6.55], [-6.0, -2.87, 8.64], [-8.0, -4.16, 8.69], [-8.0, -5.71, 10.73], [-6.0, -1.58, 10.68], [-6.0, -2.84, 12.7], [-8.0, -4.14, 12.7], [-8.0, -5.69, 14.7], [-6.0, -1.55, 14.7], [-6.0, -2.84, 16.7], [-8.0, -4.14, 16.7], [-8.0, -5.69, 18.7], [-6.0, -1.55, 18.7], [-5.97, -2.81, 20.68], [-7.99, -4.05, 20.62], [-8.0, -5.7, 22.46], [-6.13, -1.35, 22.54], [-6.26, -2.97, 24.2], [-7.86, -4.75, 24.82], [-8.01, -0.42, 7.13], [-6.0, 3.94, 6.55], [-6.0, 2.82, 8.64], [-8.0, 1.53, 8.69], [-8.0, -0.02, 10.73], [-6.0, 4.11, 10.68], [-6.0, 2.84, 12.7], [-8.0, 1.55, 12.7], [-8.0, 0.0, 14.7], [-6.0, 4.14, 14.7], [-6.0, 2.84, 16.7], [-8.0, 1.55, 16.7], [-8.0, 0.0, 18.7], [-6.0, 4.14, 18.7], [-6.0, 2.88, 20.78], [-8.05, 1.61, 20.74], [-8.18, 0.14, 22.82], [-5.94, 4.09, 22.89], [-8.87, -7.48, 25.18], [-8.5, 1.88, 24.84], [-4.01, -6.11, 7.13], [-2.0, -1.75, 6.55], [-2.0, -2.87, 8.64], [-4.0, -4.16, 8.69], [-4.0, -5.71, 10.73], [-2.0, -1.58, 10.68], [-2.0, -2.84, 12.7], [-4.0, -4.14, 12.7], [-4.0, -5.69, 14.7], [-2.0, -1.55, 14.7], [-2.0, -2.84, 16.7], [-4.0, -4.14, 16.7], [-4.0, -5.69, 18.7], [-2.0, -1.55, 18.7], [-2.07, -2.82, 20.7], [-4.01, -4.19, 20.72], [-3.96, -5.92, 22.64], [-2.15, -1.45, 22.64], [-2.69, -2.39, 24.77], [-4.2, -4.07, 24.28], [-4.01, -0.42, 7.13], [-6.0, -7.44, 6.55], [-6.0, -8.56, 8.64], [-4.0, 1.53, 8.69], [-4.0, -0.02, 10.73], [-6.0, -7.27, 10.68], [-6.0, -8.53, 12.7], [-4.0, 1.55, 12.7], [-4.0, 0.0, 14.7], [-6.0, -7.24, 14.7], [-6.0, -8.53, 16.7], [-4.0, 1.55, 16.7], [-4.0, 0.0, 18.7], [-6.0, -7.24, 18.7], [-6.0, -8.66, 20.6], [-4.05, 1.53, 20.74], [-4.1, 0.16, 22.9], [-6.04, -7.32, 22.49], [-6.3, -8.19, 24.62], [-3.93, 1.38, 25.21], [-8.01, 5.27, 7.13], [-10.0, -1.75, 6.55], [-10.0, -2.87, 8.64], [-4.0, -9.85, 8.69], [-8.0, 5.67, 10.73], [-10.0, -1.58, 10.68], [-10.0, -2.84, 12.7], [-4.0, -9.83, 12.7], [0.0, 0.0, 14.7], [-10.0, -1.55, 14.7], [-10.0, -2.84, 16.7], [-4.0, -9.83, 16.7], [0.0, 0.0, 18.7], [-10.0, -1.55, 18.7], [-10.01, -2.82, 20.74], [-3.96, -9.88, 20.72], [-8.01, 5.56, 22.71], [-9.93, -1.71, 22.89], [-9.77, -3.1, 25.02], [-3.97, -9.81, 24.59], [-6.21, 2.49, 38.25], [-4.97, -9.83, 37.52], [-7.56, -8.38, 36.42], [-5.03, 0.93, 36.25], [-5.78, -9.85, 35.01], [-6.55, 2.43, 34.64], [-4.24, 1.07, 33.84], [-6.92, -8.27, 33.17], [-4.58, -9.65, 32.41], [-5.37, 2.65, 32.06], [-6.2, -8.15, 30.72], [-3.77, 1.15, 30.38], [-6.06, 2.51, 29.58], [-5.06, -9.73, 28.96], [-7.37, -8.32, 28.15], [-4.85, 0.93, 27.71], [-5.77, -9.86, 26.53], [-6.66, 2.33, 26.53], [-11.01, -5.48, 38.25], [-5.77, -6.41, 37.52], [-8.36, -4.96, 36.42], [-9.83, -7.03, 36.25], [-6.58, -6.44, 35.01], [-11.35, -5.53, 34.64], [-9.04, -6.89, 33.84], [-7.72, -4.86, 33.17], [-5.38, -6.24, 32.41], [-10.17, -5.32, 32.06], [-6.99, -4.75, 30.72], [-8.59, -6.8, 30.39], [-10.92, -5.42, 29.6], [-5.87, -6.31, 28.95], [-8.26, -4.94, 28.18], [-9.78, -7.05, 27.74], [-6.69, -6.37, 26.5], [-11.57, -5.58, 26.41], [-5.41, -0.93, 38.25], [-8.17, 3.82, 37.52], [-2.77, -0.41, 36.42], [-4.23, -2.48, 36.25], [-0.98, -1.89, 35.01], [-5.75, -0.98, 34.64], [-3.44, -2.34, 33.84], [-2.12, -0.31, 33.17], [-7.78, 4.0, 32.41], [-4.57, -0.77, 32.06], [-1.37, -0.2, 30.72], [-2.96, -2.26, 30.37], [-5.26, -0.88, 29.57], [-8.22, 3.89, 28.96], [-2.47, -0.49, 28.08], [-4.12, -2.46, 27.82], [-0.89, -2.09, 26.54], [-5.83, -1.11, 26.33], [-4.61, -4.34, 38.25], [-7.37, 0.41, 37.52], [-1.97, -3.83, 36.42], [-3.43, -5.9, 36.25], [-8.18, 0.38, 35.01], [-4.95, -4.4, 34.64], [-2.64, -5.75, 33.84], [-1.32, -3.72, 33.17], [-6.98, 0.59, 32.41], [-3.77, -4.18, 32.06], [-8.55, 2.06, 30.72], [-2.17, -5.67, 30.39], [-4.52, -4.27, 29.62], [-7.39, 0.48, 28.94], [-1.75, -3.9, 28.18], [-3.39, -5.88, 27.88], [-8.0, 0.27, 26.51], [-5.05, -4.4, 26.39], [-3.81, -7.75, 38.25], [-6.57, -3.0, 37.52], [-9.16, -1.55, 36.42], [-10.63, -3.62, 36.25], [-7.38, -3.03, 35.01], [-4.15, -7.81, 34.64], [-9.84, -3.48, 33.84], [-8.52, -1.44, 33.17], [-6.18, -2.83, 32.41], [-2.97, -7.59, 32.06], [-7.77, -1.34, 30.72], [-9.39, -3.38, 30.37], [-3.74, -7.69, 29.63], [-6.63, -2.91, 28.95], [-8.99, -1.57, 28.13], [-10.62, -3.55, 27.83], [-7.43, -3.05, 26.55], [-4.41, -7.69, 26.47]], "largest_force_eV_per_A": 0.029}, "notes_on_the_results": {"warnings": ["The joined cell has rearranged, moving an atom of Al in AlInP₂ by 1.6 Å, and another search could end elsewhere."]}, "run_times": ["structure search with the learned potential PET-MAD and D3 (190 atoms): 486 s on 16 vCPUs (AMD EPYC).", "r²SCAN+rVV10 potentials and edges of a bulk crystal in our DFT code (4 atoms): 5 s on 16 vCPUs (AMD EPYC).", "HSE06 band edges of a bulk crystal in our DFT code (4 atoms): 7 s on 16 vCPUs (AMD EPYC).", "r²SCAN+rVV10 relaxation of a slab in our DFT code, 7 runs (90 to 190 atoms): 50 to 1,027 s each on 16 vCPUs (Intel Xeon).", "r²SCAN+rVV10 single point of a slab in our DFT code, 3 runs (190 atoms): 336 to 410 s each on 60 vCPUs (Intel Xeon).", "r²SCAN+rVV10 single point of a slab in our DFT code, 4 runs (90 to 100 atoms): 107 to 312 s each on 16 vCPUs (Intel Xeon)."]}